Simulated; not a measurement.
{"material": "amorphous Sr₄₉Si₄₃La₈ oxide", "family": "silicate, aluminate and oxynitride glasses", "design": {"Al": 0, "Mg": 0, "Sr": 49, "La": 8, "Y": 0, "Sc": 0, "Ta": 0, "Ti": 0, "nitrogen": 0}, "nominal_atomic_percent": {"Sr": 19.84, "Si": 17.41, "La": 3.24, "O": 59.51}, "method": "One small cell of this glass, which a learned potential quenched from the melt. r²SCAN in the DFT code relaxed the atoms without spin, in a cell whose volume the potential had set, and HSE06 was run on the result. A gap lies between a cell's highest filled and lowest empty levels at Γ, so tail and defect states count. The formation energy is from the elements' crystals and O₂ and N₂ molecules, with no correction. The quench is many orders of magnitude faster than any real melt's, and the glass has no hydrogen or pores, so a deposited film may be denser or lighter. This composition may crystallise or unmix when it is really melted.", "check_against_measurements": "None of these values has been checked against measurements.", "atoms_in_the_cell": {"La": 2, "O": 47, "Si": 14, "Sr": 16}, "shows_crystalline_order": false, "formation_energy_ev_per_atom": -3.215, "r2scan_gap_ev": 4.043, "hse06_gap_ev": 5.089, "relaxation": {"converged": true, "steps": 7, "energy_change_ev": -0.102, "largest_force_left_ev_per_angstrom": 0.033}, "structure_from_the_learned_potential": {"cubic_cell_side_angstrom": 10.675, "positions_angstrom": {"La": [[10.61, 6.357, 9.639], [6.124, 1.103, 8.575]], "O": [[9.51, 3.662, 6.386], [1.267, 1.516, 4.45], [0.77, 0.027, 2.207], [1.854, 5.408, 0.142], [8.002, 5.506, 7.325], [8.542, 10.619, 9.042], [9.652, 5.267, 0.884], [8.843, 8.163, 10.133], [6.936, 3.668, 5.647], [6.382, 5.714, 10.125], [10.401, 3.959, 8.93], [6.838, 1.72, 0.15], [1.554, 3.544, 6.938], [3.043, 10.433, 3.527], [7.501, 7.304, 4.611], [3.829, 5.545, 5.425], [4.719, 2.623, 6.806], [9.19, 2.048, 1.307], [3.828, 0.021, 0.326], [4.997, 7.903, 5.171], [2.478, 2.179, 2.273], [1.659, 7.947, 10.587], [2.73, 7.206, 2.25], [8.605, 4.814, 3.364], [7.0, 1.152, 2.667], [5.158, 4.729, 1.584], [4.317, 6.939, 7.619], [6.236, 1.145, 5.278], [8.169, 10.195, 0.925], [1.757, 1.365, 9.836], [1.29, 9.314, 7.861], [0.453, 4.304, 2.931], [10.215, 6.861, 2.983], [7.035, 9.106, 6.547], [6.069, 7.161, 1.786], [8.666, 0.363, 4.552], [7.484, 2.973, 8.117], [6.497, 9.582, 3.899], [0.621, 6.698, 7.432], [4.085, 6.818, 0.086], [2.499, 7.889, 5.902], [3.822, 0.348, 8.424], [4.875, 3.121, 4.121], [10.593, 1.569, 7.45], [10.656, 8.517, 5.668], [4.219, 2.473, 9.826], [6.361, 9.303, 9.716]], "Si": [[7.928, 9.526, 10.043], [1.097, 8.116, 6.788], [1.916, 0.854, 3.065], [9.916, 5.315, 2.51], [0.06, 3.171, 7.516], [2.524, 6.777, 0.721], [3.902, 7.011, 6.048], [7.136, 0.41, 4.142], [7.88, 1.136, 1.236], [6.554, 8.462, 5.171], [5.463, 6.06, 0.73], [5.593, 2.659, 5.468], [3.344, 1.085, 9.848], [7.948, 3.954, 6.943]], "Sr": [[4.48, 9.084, 2.154], [4.797, 2.371, 1.649], [0.877, 3.183, 0.644], [3.565, 4.356, 8.143], [0.323, 10.25, 10.477], [9.345, 10.313, 6.762], [7.984, 3.895, 10.346], [3.58, 8.743, 9.143], [6.038, 5.377, 3.802], [9.698, 2.477, 3.899], [1.225, 8.587, 3.521], [9.519, 6.254, 5.445], [6.7, 7.234, 8.3], [2.14, 0.949, 6.735], [2.457, 3.805, 4.333], [8.211, 7.997, 2.242]]}}, "structure_relaxed_by_dft": {"cubic_cell_side_angstrom": 10.675, "positions_angstrom": {"La": [[10.636, 6.352, 9.662], [6.094, 1.108, 8.584]], "O": [[9.493, 3.68, 6.374], [1.264, 1.494, 4.429], [0.781, 0.017, 2.174], [1.904, 5.391, 0.134], [7.985, 5.53, 7.331], [8.521, 10.659, 9.047], [9.68, 5.254, 0.894], [8.855, 8.2, 10.094], [6.9, 3.726, 5.666], [6.452, 5.72, 10.196], [10.397, 3.948, 8.916], [6.819, 1.739, 0.169], [1.519, 3.533, 6.898], [3.038, 10.418, 3.478], [7.55, 7.339, 4.583], [3.754, 5.504, 5.515], [4.702, 2.591, 6.795], [9.17, 2.036, 1.348], [3.805, 0.032, 0.308], [5.043, 7.773, 5.169], [2.47, 2.17, 2.252], [1.665, 7.925, 10.583], [2.744, 7.181, 2.243], [8.567, 4.834, 3.335], [6.966, 1.134, 2.675], [5.093, 4.759, 1.597], [4.332, 6.94, 7.638], [6.285, 1.188, 5.29], [8.137, 10.195, 0.933], [1.76, 1.387, 9.801], [1.3, 9.336, 7.862], [0.424, 4.293, 2.962], [10.218, 6.853, 2.987], [7.004, 9.073, 6.574], [6.083, 7.161, 1.816], [8.658, 0.308, 4.528], [7.495, 2.961, 8.107], [6.435, 9.59, 3.936], [0.681, 6.714, 7.471], [4.123, 6.862, 0.079], [2.534, 7.919, 5.924], [3.829, 0.335, 8.413], [4.883, 3.135, 4.112], [10.571, 1.565, 7.436], [0.003, 8.497, 5.683], [4.234, 2.457, 9.81], [6.359, 9.325, 9.71]], "Si": [[7.925, 9.547, 10.037], [1.119, 8.126, 6.804], [1.911, 0.843, 3.043], [9.902, 5.309, 2.524], [0.042, 3.163, 7.5], [2.558, 6.767, 0.709], [3.9, 6.987, 6.076], [7.127, 0.396, 4.148], [7.855, 1.134, 1.246], [6.551, 8.444, 5.179], [5.477, 6.073, 0.753], [5.593, 2.682, 5.465], [3.339, 1.086, 9.827], [7.938, 3.972, 6.944]], "Sr": [[4.486, 9.119, 2.09], [4.781, 2.386, 1.654], [0.884, 3.18, 0.658], [3.531, 4.368, 8.074], [0.359, 10.248, 10.458], [9.342, 10.305, 6.772], [8.039, 3.868, 10.334], [3.551, 8.752, 9.12], [6.049, 5.4, 3.798], [9.693, 2.456, 3.903], [1.257, 8.57, 3.522], [9.538, 6.258, 5.458], [6.685, 7.227, 8.361], [2.149, 0.968, 6.717], [2.44, 3.811, 4.296], [8.227, 8.01, 2.262]]}}, "run_times": ["a learned potential's quench at 7 K/ps in LAMMPS, 4 melts to a run, 4 runs (398 to 400 atoms): 2,360 to 2,585 s each on 4 vCPUs (AMD EPYC, Intel Xeon).", "a learned potential's quench of 6 small cells in LAMMPS (79 atoms): 148 s on 4 vCPUs (AMD EPYC).", "r²SCAN relaxation, 6 runs (79 atoms): 24 to 88 s each on 16 vCPUs (AMD EPYC, Intel Xeon).", "r²SCAN single point, 6 runs (79 atoms): 7 to 20 s each on 16 vCPUs (AMD EPYC, Intel Xeon).", "HSE06 single point, 6 runs (79 atoms): 15 to 35 s each on 16 vCPUs (AMD EPYC, Intel Xeon)."]}